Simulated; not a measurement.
{"material": "Fm-3m HoAs(100) on P6₃cm YInO₃(10-10)", "family": "metals on semiconductors and insulators", "design": {"substrate": "YInO3", "film": "HoAs", "fit": 1}, "method": "One abrupt interface between two stoichiometric slabs in vacuum, at 0 K, with the film strained to the substrate. Indices are on the axes of each space group's standard setting. Each crystal was relaxed beforehand in r²SCAN+rVV10 in VASP. The learned potential PET-MAD ranked its faces and endings, and with D3 chose the arrangement, and but for magnetic metals and some other magnets set the film's thinning and inner displacements and each slab's far face, which DFT holds as they are. r²SCAN+rVV10 in our DFT code (PAW, 480 eV, dipole correction) relaxed up to 6 Å on each side of the interface, and the same atoms of each slab alone, for up to three pairs of endings. The values are those of the pair with the highest work of separation less the cost of its two cuts, which is the potential's less what the bare slabs gain in DFT. Band edges are those of the unstrained bulk crystals in HSE06, plus any spin–orbit shift from r²SCAN in VASP, lined up by the atoms' potentials in each slab's middle, and followed to the interface along any field there.", "check_against_measurements": {"summary": "The barriers were compared with published measurements on 249 pairs, whatever face was measured and with a pair's two barriers related by its measured gap, and were 0.45 eV off for electrons and 0.53 for holes (root mean square), with the largest misses on wide gaps. Their differences between two substrates under one metal beat predicting none, though for electrons only narrowly without the gaps of over 5 eV, but those between two metals on one substrate didn't: they were 0.44 eV off against 0.38, though 70% of those measured at 0.2 eV or more had the right sign. The works were compared with those of 62 pairs, mostly from liquid drops on ceramics or glass and then raised by 28% (the median by which the solid metals' calculated surface energies exceed their liquids' measured surface tensions), and were 0.76 J/m² too high on average, most of all on nitrides, SiC and diamond, and their differences were worse than predicting none (1.04 against 0.54 J/m²). The dipole is unchecked. Where two metals' barriers were calculated to differ by 0.65 eV or more, the measured difference was typically a third of that, so a ranking of metals is the calculation's, and may not hold in real contacts. The 25 electron barriers that were calculated at 0.6 eV or less, with 1.5 eV or more for holes, were 0.5 eV too low on average. About a fifth of the library was added after this comparison: most of its magnets, ordered alloys and semimetals, every crystal of over 24 atoms, and those with Pr, Nd or a noble gas. Eleven electron barriers with those metals, seven of them Cr's, were then 0.77 eV off, or 0.43 without Cr on BN, which was 2.2 eV too low. Three more were stopped unfinished.", "properties": {"electron barrier": {"bar": "missed, with an error in a change of substrate of 0.63 eV, against a bar of 0.40 and 1.31 for predicting no change", "least_change_taken_as_resolved": "0.65 eV"}, "hole barrier": {"bar": "missed, with an error in a change of substrate of 0.80 eV, against a bar of 0.40 and 1.71 for predicting no change", "least_change_taken_as_resolved": "0.8 eV"}}, "failed": {"a barrier's change between two metals on one substrate": "an error of 0.44 eV, against a bar of 0.40 and 0.38 for predicting no change", "work of separation": "an error in a change of 1.04 J/m², against a bar of 0.45 and 0.54 for predicting no change"}}, "known_limit": "Against measurements of liquid metals on crystals with a gap, this method's works of separation did worse than predicting no change. They are those of ideal, clean faces, and can be many times the measured ones, above all on diamond, SiC and nitrides. Where our DFT code holds a lanthanide's 4f shell in the core, it uses pslibrary's PAW files with an added f projector. That projector was set by agreement with VASP, so a repeat in VASP isn't wholly independent.", "warnings": ["The 4f electrons of Ho are held in the core, as for a trivalent atom, by pslibrary's PAW files with an added f projector that was set by agreement with VASP.", "Only those faces of YInO₃ that have small cells were tried, so it may have one of lower energy.", "Nothing tests how far the two crystals would react in time, or whether this interface could be grown. Other faces, endings or oxygen contents can give very different values."], "caution": "Some of these results are doubtful; see the notes after them.", "substrate": {"formula": "YInO3", "space_group": "P6_3cm", "lattice_lengths_A": [6.275, 6.275, 12.263], "face": "(10-10)", "cells_in_the_ending": 1, "outer_planes_before_relaxing": "Y₂In₂O₄, O₂ at 0.3 Å, Y₂In₂O₆ at 2.0 Å", "on_the_relaxed_bare_face": "each element's outermost atom lies at a depth of 0.0 Å for O, 0.2 Å for In and 0.3 Å for Y", "hse06_gap_eV": 3.57, "r2scan_rvv10_gap_without_spin_orbit_coupling_eV": 2.59, "spin_orbit_coupling_included": true, "bare_ionisation_energy_eV": 6.46, "bare_electron_affinity_eV": 2.89}, "film": {"formula": "HoAs", "space_group": "Fm-3m", "lattice_lengths_A": [5.763, 5.763, 5.763], "face": "(100)", "cells_in_the_ending": 1, "outer_planes_before_relaxing": "HoAs, HoAs at 2.9 Å", "on_the_relaxed_bare_face": "each element's outermost atom lies at a depth of 0.0 Å for As and 0.2 Å for Ho", "note": "The lattice lengths are the unstrained crystal's, and the bare levels the strained film's.", "bare_work_function_eV": 4.08}, "fit": "9 cells of HoAs(100) on 2 of YInO₃(10-10), with [01-1] along [0001], in 153.9 Å² and 312 atoms; the film is strained by +2.7% and +0.3% in the plane and −0.2% along its normal", "values": {"electron_barrier_eV": 0.2, "hole_barrier_eV": 3.38, "work_of_separation_J_per_m2": 1.05, "shortest_distance_across_A": 2.1, "interface_dipole_eV": 1.0}, "standard_errors": {"work_of_separation_J_per_m2": 0.02, "electron_barrier_eV": 0.25, "hole_barrier_eV": 0.25, "interface_dipole_eV": 0.25, "shortest_distance_across_A": 0.01}, "definitions": {"electron_barrier_eV": "The substrate's conduction edge less the Fermi level.", "hole_barrier_eV": "The Fermi level less the substrate's valence edge.", "work_of_separation_J_per_m2": "The energy to part the interface into two relaxed slabs, with the film still strained.", "shortest_distance_across_A": "The shortest distance between an atom of the substrate and one of the film.", "interface_dipole_eV": "How far joining raises the film's levels against the substrate's, from where a common vacuum level puts them.", "standard_errors": "Rough allowances for tied endings, a field in a slab, charge in r²SCAN's bands or a semimetal's gap on the k-mesh. They aren't statistical, and leave out the method's own error."}, "search": ["the learned potential PET-MAD, with D3's dispersion, relaxed 30 placings of 3 pairs of endings, and has a work of separation of 1.05 J/m² for this one", "YInO₃ ends, before relaxing and in one cell of its face, in Y₂In₂O₄, O₂ at 0.3 Å, Y₂In₂O₆ at 2.0 Å", "HoAs ends, before relaxing and in one cell of its face, in HoAs, HoAs at 2.9 Å", "the potential has no spin, and was given Y in place of Ho"], "other_endings": ["in the same DFT with YInO₃ ending in Y₂In₂O₆, Y₂In₂O₄ at 1.8 Å, O₂ at 2.0 Å, which ranks 0.03 J/m² behind: electron barrier 0.21 eV, hole barrier 3.36 eV, dipole +1.02 eV and work of separation 1.01 J/m², with a bare ionisation energy of 6.43 eV for YInO₃ and Ho–O nearest across (its joined cell's furthest atom, of O, moved 1.55 Å; less sure, for charge in r²SCAN's own bands and a rearranged joined cell)", "in the same DFT with YInO₃ ending in Y₂In₂O₄, O₂ at 0.3 Å, Y₂In₂O₄ at 1.9 Å, O₂ at 2.1 Å, which ranks 0.08 J/m² behind: electron barrier 0.47 eV, hole barrier 3.10 eV, dipole +0.75 eV and work of separation 0.97 J/m², with a bare ionisation energy of 6.43 eV for YInO₃ and Ho–O nearest across (its joined cell's furthest atom, of O, moved 0.96 Å)", "another pair of endings ties with the first, in this ranking or in the potential's alone, so its values could have come first"], "bonding": "shortest distance across 2.10 Å (Ho–O, the film's atom first); contacts within 1.17 times their covalent radii and 0.7 Å of both atoms' shortest: Ho–O 5.2 per nm² at 2.10–2.49 Å, As–In 2.6 per nm² at 2.64–2.82 Å, As–Y 2.6 per nm² at 2.92–3.40 Å, Ho–In 0.6 per nm² at 3.14 Å, Ho–Y 0.6 per nm² at 3.73 Å", "structure": {"cell_A": [[0.0, 12.263, 0.0], [-12.551, 0.0, 0.0], [0.0, 0.0, 44.8]], "symbols": "O O Y Y In In O O O O Y Y In In O O O O O O O O Y Y In In O O O O O O Y Y In In O O O O Y Y In In O O O O O O O O Y Y In In O O O O O O Y Y In In O O O O Y Y In In O O O O O O O O Y Y O O In In O O O O Y Y In In O O O O Y Y In In O O O O O O O O Y Y In In O O O O O O Y Y In In O O O O Y Y In In O O O O O O O O Y Y In In O O O O O O Y Y In In O O O O Y Y In In O O O O O O O O Y Y In In O O O O O O Y Y In In O O O O Y Y In In O O O O O O O O Y Y O O In In O O O O Y Y In In O O O O Y Y In In O O O O O O O O Y Y In In O O O O Ho As Ho As Ho As Ho As Ho As Ho As Ho As Ho As Ho As Ho As Ho As Ho As Ho As Ho As Ho As Ho As Ho As Ho As Ho As Ho As Ho As Ho As Ho As Ho As Ho As Ho As Ho As Ho As Ho As Ho As Ho As Ho As Ho As Ho As Ho As Ho As", "substrate_atoms": 240, "positions_from_the_learned_potential_A": [[-4.5, 0.9, 6.72], [-1.77, 7.04, 6.72], [-6.35, 5.66, 7.02], [-6.2, 11.8, 7.02], [-4.45, 2.91, 6.93], [-1.83, 9.05, 6.93], [-6.49, 3.37, 6.78], [-6.05, 9.51, 6.78], [-4.17, 4.93, 6.95], [-2.11, 11.06, 6.94], [-3.12, 0.07, 8.56], [-3.15, 6.2, 8.56], [-5.17, 9.0, 8.58], [-1.1, 2.87, 8.59], [-3.11, 8.61, 8.63], [-3.17, 2.48, 8.63], [-5.02, 11.14, 8.71], [-1.26, 5.0, 8.71], [-5.4, 6.9, 8.6], [-0.87, 0.77, 8.61], [-2.17, 11.11, 10.28], [-4.11, 4.98, 10.28], [-12.54, 11.89, 10.48], [-0.01, 5.76, 10.48], [-2.08, 9.01, 10.45], [-4.2, 2.88, 10.45], [-12.52, 9.33, 10.41], [-0.03, 3.2, 10.41], [-2.01, 6.94, 10.61], [-4.27, 0.81, 10.61], [-1.14, 0.8, 12.09], [-5.14, 6.93, 12.09], [-3.14, 5.76, 12.25], [-3.14, 11.89, 12.25], [-1.05, 2.88, 12.25], [-5.23, 9.01, 12.25], [-3.14, 3.23, 12.25], [-3.14, 9.36, 12.25], [-0.96, 4.98, 12.4], [-5.32, 11.11, 12.4], [-0.0, 0.06, 14.06], [-0.0, 6.19, 14.06], [-2.09, 9.01, 14.06], [-4.18, 2.88, 14.06], [-0.0, 8.61, 14.06], [-0.0, 2.48, 14.06], [-1.92, 11.11, 14.06], [-4.36, 4.98, 14.06], [-2.28, 6.93, 14.06], [-4.0, 0.8, 14.06], [-5.32, 11.11, 15.72], [-0.96, 4.98, 15.72], [-3.14, 11.89, 15.87], [-3.14, 5.76, 15.87], [-5.23, 9.01, 15.87], [-1.05, 2.88, 15.87], [-3.14, 9.36, 15.87], [-3.14, 3.23, 15.87], [-5.14, 6.93, 16.03], [-1.14, 0.8, 16.03], [-4.28, 0.8, 17.53], [-2.0, 6.93, 17.53], [-6.28, 5.76, 17.69], [-6.28, 11.89, 17.69], [-4.18, 2.88, 17.68], [-2.09, 9.01, 17.68], [-6.28, 3.23, 17.69], [-6.28, 9.36, 17.69], [-4.1, 4.98, 17.84], [-2.18, 11.11, 17.84], [-3.14, 0.06, 19.5], [-3.14, 6.19, 19.5], [-5.23, 9.01, 19.5], [-1.05, 2.88, 19.5], [-3.14, 8.61, 19.5], [-3.14, 2.48, 19.5], [-5.06, 11.11, 19.5], [-1.22, 4.98, 19.5], [-5.41, 6.93, 19.5], [-0.86, 0.8, 19.5], [-2.18, 11.11, 21.16], [-4.1, 4.98, 21.16], [-0.0, 11.89, 21.31], [-0.0, 5.76, 21.31], [-0.0, 9.36, 21.31], [-0.0, 3.23, 21.31], [-2.09, 9.01, 21.31], [-4.18, 2.88, 21.31], [-2.0, 6.93, 21.47], [-4.28, 0.8, 21.47], [-1.13, 0.76, 23.03], [-5.14, 6.95, 22.98], [-3.13, 5.78, 23.02], [-3.1, 11.86, 23.09], [-1.04, 2.87, 23.1], [-5.16, 9.02, 23.16], [-3.12, 3.2, 23.08], [-3.03, 9.37, 23.26], [-1.0, 5.0, 23.29], [-5.33, 11.09, 23.26], [-6.27, 0.06, 24.88], [-6.27, 6.15, 24.91], [-1.99, 9.06, 25.2], [-4.12, 2.81, 24.88], [-6.12, 8.43, 25.08], [-6.19, 2.53, 25.03], [-1.88, 11.19, 25.14], [-4.38, 4.95, 24.86], [-2.21, 6.97, 24.93], [-4.04, 0.71, 24.9], [-5.37, 10.88, 26.29], [-0.63, 5.12, 26.67], [-3.43, 11.73, 26.6], [-2.85, 5.43, 26.36], [-5.13, 8.82, 26.92], [-0.8, 3.02, 26.79], [-3.14, 9.54, 27.03], [-2.86, 3.06, 26.48], [-4.19, 6.67, 27.38], [-12.11, 1.41, 27.2], [-10.77, 0.9, 6.72], [-8.05, 7.04, 6.72], [-0.07, 5.66, 7.02], [-12.48, 11.8, 7.02], [-10.72, 2.91, 6.93], [-8.1, 9.05, 6.93], [-0.22, 3.37, 6.78], [-12.33, 9.51, 6.78], [-10.44, 4.93, 6.95], [-8.38, 11.06, 6.94], [-9.4, 0.07, 8.56], [-9.43, 6.2, 8.56], [-11.45, 9.0, 8.58], [-7.38, 2.87, 8.59], [-9.38, 8.61, 8.63], [-9.44, 2.48, 8.63], [-11.29, 11.14, 8.71], [-7.53, 5.0, 8.71], [-11.68, 6.9, 8.6], [-7.15, 0.77, 8.61], [-8.44, 11.11, 10.28], [-10.38, 4.98, 10.28], [-6.27, 11.89, 10.48], [-6.28, 5.76, 10.48], [-8.35, 9.01, 10.45], [-10.48, 2.88, 10.45], [-6.24, 9.33, 10.41], [-6.31, 3.2, 10.41], [-8.28, 6.94, 10.61], [-10.54, 0.81, 10.61], [-7.41, 0.8, 12.09], [-11.41, 6.93, 12.09], [-9.41, 5.76, 12.25], [-9.41, 11.89, 12.25], [-7.32, 2.88, 12.25], [-11.5, 9.01, 12.25], [-9.41, 3.23, 12.25], [-9.41, 9.36, 12.25], [-7.23, 4.98, 12.4], [-11.59, 11.11, 12.4], [-6.28, 0.06, 14.06], [-6.28, 6.19, 14.06], [-8.37, 9.01, 14.06], [-10.46, 2.88, 14.06], [-6.28, 8.61, 14.06], [-6.28, 2.48, 14.06], [-8.19, 11.11, 14.06], [-10.63, 4.98, 14.06], [-8.55, 6.93, 14.06], [-10.28, 0.8, 14.06], [-11.59, 11.11, 15.72], [-7.23, 4.98, 15.72], [-9.41, 11.89, 15.87], [-9.41, 5.76, 15.87], [-11.5, 9.01, 15.87], [-7.32, 2.88, 15.87], [-9.41, 9.36, 15.87], [-9.41, 3.23, 15.87], [-11.41, 6.93, 16.03], [-7.41, 0.8, 16.03], [-10.55, 0.8, 17.53], [-8.28, 6.93, 17.53], [-12.55, 5.76, 17.69], [-12.55, 11.89, 17.69], [-10.46, 2.88, 17.68], [-8.37, 9.01, 17.68], [-12.55, 3.23, 17.69], [-12.55, 9.36, 17.69], [-10.37, 4.98, 17.84], [-8.45, 11.11, 17.84], [-9.41, 0.06, 19.5], [-9.41, 6.19, 19.5], [-11.5, 9.01, 19.5], [-7.32, 2.88, 19.5], [-9.41, 8.61, 19.5], [-9.41, 2.48, 19.5], [-11.33, 11.11, 19.5], [-7.5, 4.98, 19.5], [-11.69, 6.93, 19.5], [-7.14, 0.8, 19.5], [-8.45, 11.11, 21.16], [-10.37, 4.98, 21.16], [-6.28, 11.89, 21.31], [-6.28, 5.76, 21.31], [-6.28, 9.36, 21.31], [-6.28, 3.23, 21.31], [-8.37, 9.01, 21.31], [-10.46, 2.88, 21.31], [-8.28, 6.93, 21.47], [-10.55, 0.8, 21.47], [-7.37, 0.83, 22.99], [-11.39, 7.0, 22.9], [-9.41, 5.75, 23.01], [-9.4, 11.89, 23.06], [-7.3, 2.9, 23.2], [-11.47, 9.06, 23.15], [-9.37, 3.2, 23.03], [-9.34, 9.37, 23.2], [-7.21, 5.01, 23.31], [-11.58, 11.13, 23.31], [-12.45, 0.05, 25.02], [-12.49, 6.31, 24.82], [-8.18, 9.08, 25.02], [-10.44, 2.86, 24.83], [-12.43, 8.66, 25.04], [-12.54, 2.5, 24.86], [-8.18, 11.2, 24.9], [-10.74, 4.97, 24.7], [-8.56, 7.0, 24.87], [-10.27, 0.78, 24.88], [-11.43, 10.89, 26.66], [-7.28, 5.57, 27.01], [-9.43, 11.97, 26.6], [-9.42, 5.61, 26.36], [-10.98, 8.89, 26.81], [-7.09, 3.22, 26.85], [-8.81, 9.65, 26.98], [-8.79, 3.58, 25.8], [-11.23, 6.84, 26.73], [-7.79, 1.16, 27.19], [-5.73, 12.04, 37.94], [-7.82, 9.99, 38.08], [-7.82, 9.99, 35.15], [-5.73, 12.04, 35.12], [-5.72, 12.0, 32.21], [-7.84, 9.98, 32.23], [-8.0, 9.89, 29.13], [-5.53, 11.95, 29.34], [-5.73, 3.86, 37.94], [-7.82, 1.82, 38.08], [-7.82, 1.82, 35.15], [-5.73, 3.86, 35.12], [-5.78, 3.85, 32.22], [-7.82, 1.81, 32.26], [-7.76, 1.55, 29.32], [-5.71, 3.72, 29.2], [-5.73, 7.95, 37.94], [-7.82, 5.91, 38.08], [-7.82, 5.9, 35.15], [-5.73, 7.95, 35.12], [-5.75, 7.99, 32.26], [-7.8, 5.92, 32.18], [-7.67, 5.84, 29.19], [-5.83, 8.11, 29.39], [-1.54, 12.04, 37.94], [-3.63, 9.99, 38.08], [-3.63, 9.99, 35.15], [-1.54, 12.04, 35.12], [-1.54, 12.07, 32.23], [-3.6, 9.97, 32.3], [-3.45, 9.91, 29.46], [-1.61, 12.07, 29.27], [-1.54, 3.86, 37.94], [-3.63, 1.82, 38.08], [-3.63, 1.82, 35.15], [-1.54, 3.86, 35.12], [-1.49, 3.89, 32.23], [-3.64, 1.84, 32.28], [-3.6, 1.83, 29.49], [-1.61, 3.89, 29.37], [-1.54, 7.95, 37.94], [-3.63, 5.91, 38.08], [-3.63, 5.9, 35.15], [-1.54, 7.95, 35.12], [-1.5, 7.9, 32.24], [-3.68, 5.91, 32.27], [-3.75, 6.07, 29.39], [-1.45, 7.92, 29.37], [-9.91, 12.04, 37.94], [-12.0, 9.99, 38.08], [-12.0, 9.99, 35.15], [-9.91, 12.04, 35.12], [-9.88, 12.04, 32.29], [-12.02, 10.01, 32.29], [-12.08, 10.09, 29.5], [-9.91, 11.98, 29.5], [-9.91, 3.86, 37.94], [-12.0, 1.82, 38.08], [-12.0, 1.82, 35.15], [-9.91, 3.86, 35.12], [-9.92, 3.9, 32.13], [-11.99, 1.82, 32.25], [-11.9, 1.76, 29.26], [-9.88, 3.93, 29.12], [-9.91, 7.95, 37.94], [-12.0, 5.91, 38.08], [-12.0, 5.9, 35.15], [-9.91, 7.95, 35.12], [-9.94, 7.93, 32.22], [-11.99, 5.89, 32.25], [-12.16, 5.91, 28.6], [-10.04, 7.92, 29.35]], "relaxed_positions_A": [[-4.5, 0.9, 6.72], [-1.77, 7.04, 6.72], [-6.35, 5.66, 7.02], [-6.2, 11.8, 7.02], [-4.45, 2.91, 6.93], [-1.83, 9.05, 6.93], [-6.49, 3.37, 6.78], [-6.05, 9.51, 6.78], [-4.17, 4.93, 6.95], [-2.11, 11.06, 6.94], [-3.12, 0.07, 8.56], [-3.15, 6.2, 8.56], [-5.17, 9.0, 8.58], [-1.1, 2.87, 8.59], [-3.11, 8.61, 8.63], [-3.17, 2.48, 8.63], [-5.02, 11.14, 8.71], [-1.26, 5.0, 8.71], [-5.4, 6.9, 8.6], [-0.87, 0.77, 8.61], [-2.17, 11.11, 10.28], [-4.11, 4.98, 10.28], [-12.54, 11.89, 10.48], [-0.01, 5.76, 10.48], [-2.08, 9.01, 10.45], [-4.2, 2.88, 10.45], [-12.52, 9.33, 10.41], [-0.03, 3.2, 10.41], [-2.01, 6.94, 10.61], [-4.27, 0.81, 10.61], [-1.14, 0.8, 12.09], [-5.14, 6.93, 12.09], [-3.14, 5.76, 12.25], [-3.14, 11.89, 12.25], [-1.05, 2.88, 12.25], [-5.23, 9.01, 12.25], [-3.14, 3.23, 12.25], [-3.14, 9.36, 12.25], [-0.96, 4.98, 12.4], [-5.32, 11.11, 12.4], [0.0, 0.06, 14.06], [0.0, 6.19, 14.06], [-2.09, 9.01, 14.06], [-4.18, 2.88, 14.06], [0.0, 8.61, 14.06], [0.0, 2.48, 14.06], [-1.92, 11.11, 14.06], [-4.36, 4.98, 14.06], [-2.28, 6.93, 14.06], [-4.0, 0.8, 14.06], [-5.32, 11.11, 15.72], [-0.96, 4.98, 15.72], [-3.14, 11.89, 15.87], [-3.14, 5.76, 15.87], [-5.23, 9.01, 15.87], [-1.05, 2.88, 15.87], [-3.14, 9.36, 15.87], [-3.14, 3.23, 15.87], [-5.14, 6.93, 16.03], [-1.14, 0.8, 16.03], [-4.28, 0.8, 17.53], [-2.0, 6.93, 17.53], [-6.28, 5.76, 17.69], [-6.28, 11.89, 17.69], [-4.18, 2.88, 17.68], [-2.09, 9.01, 17.68], [-6.28, 3.23, 17.69], [-6.28, 9.36, 17.69], [-4.1, 4.98, 17.84], [-2.18, 11.11, 17.84], [-3.14, 0.06, 19.5], [-3.14, 6.19, 19.5], [-5.23, 9.01, 19.5], [-1.05, 2.88, 19.5], [-3.14, 8.61, 19.5], [-3.14, 2.48, 19.5], [-5.06, 11.11, 19.5], [-1.22, 4.98, 19.5], [-5.41, 6.93, 19.5], [-0.86, 0.8, 19.5], [-2.18, 11.11, 21.16], [-4.1, 4.98, 21.16], [0.0, 11.89, 21.31], [0.0, 5.76, 21.31], [0.0, 9.36, 21.31], [0.0, 3.23, 21.31], [-2.09, 9.01, 21.31], [-4.18, 2.88, 21.31], [-2.0, 6.93, 21.47], [-4.28, 0.8, 21.47], [-1.13, 0.76, 23.0], [-5.13, 6.95, 22.96], [-3.14, 5.78, 23.04], [-3.09, 11.85, 23.11], [-1.03, 2.87, 23.11], [-5.15, 9.01, 23.18], [-3.11, 3.21, 23.07], [-3.03, 9.38, 23.25], [-1.0, 5.0, 23.27], [-5.33, 11.09, 23.24], [-6.27, 0.06, 24.88], [-6.28, 6.14, 24.94], [-1.99, 9.05, 25.21], [-4.11, 2.8, 24.86], [-6.11, 8.4, 25.08], [-6.18, 2.51, 25.03], [-1.88, 11.19, 25.11], [-4.38, 4.95, 24.85], [-2.22, 6.96, 24.91], [-4.04, 0.71, 24.89], [-5.36, 10.87, 26.24], [-0.62, 5.13, 26.66], [-3.43, 11.73, 26.6], [-2.85, 5.41, 26.37], [-5.13, 8.81, 26.94], [-0.77, 3.02, 26.79], [-3.14, 9.54, 27.02], [-2.82, 3.05, 26.43], [-4.23, 6.66, 27.34], [-12.08, 1.39, 27.17], [-10.77, 0.9, 6.72], [-8.05, 7.04, 6.72], [-0.07, 5.66, 7.02], [-12.48, 11.8, 7.02], [-10.72, 2.91, 6.93], [-8.1, 9.05, 6.93], [-0.22, 3.37, 6.78], [-12.33, 9.51, 6.78], [-10.44, 4.93, 6.95], [-8.38, 11.06, 6.94], [-9.4, 0.07, 8.56], [-9.43, 6.2, 8.56], [-11.45, 9.0, 8.58], [-7.38, 2.87, 8.59], [-9.38, 8.61, 8.63], [-9.44, 2.48, 8.63], [-11.29, 11.14, 8.71], [-7.53, 5.0, 8.71], [-11.68, 6.9, 8.6], [-7.15, 0.77, 8.61], [-8.44, 11.11, 10.28], [-10.38, 4.98, 10.28], [-6.27, 11.89, 10.48], [-6.28, 5.76, 10.48], [-8.35, 9.01, 10.45], [-10.48, 2.88, 10.45], [-6.24, 9.33, 10.41], [-6.31, 3.2, 10.41], [-8.28, 6.94, 10.61], [-10.54, 0.81, 10.61], [-7.41, 0.8, 12.09], [-11.41, 6.93, 12.09], [-9.41, 5.76, 12.25], [-9.41, 11.89, 12.25], [-7.32, 2.88, 12.25], [-11.5, 9.01, 12.25], [-9.41, 3.23, 12.25], [-9.41, 9.36, 12.25], [-7.23, 4.98, 12.4], [-11.59, 11.11, 12.4], [-6.28, 0.06, 14.06], [-6.28, 6.19, 14.06], [-8.37, 9.01, 14.06], [-10.46, 2.88, 14.06], [-6.28, 8.61, 14.06], [-6.28, 2.48, 14.06], [-8.19, 11.11, 14.06], [-10.63, 4.98, 14.06], [-8.55, 6.93, 14.06], [-10.28, 0.8, 14.06], [-11.59, 11.11, 15.72], [-7.23, 4.98, 15.72], [-9.41, 11.89, 15.87], [-9.41, 5.76, 15.87], [-11.5, 9.01, 15.87], [-7.32, 2.88, 15.87], [-9.41, 9.36, 15.87], [-9.41, 3.23, 15.87], [-11.41, 6.93, 16.03], [-7.41, 0.8, 16.03], [-10.55, 0.8, 17.53], [-8.28, 6.93, 17.53], [-12.55, 5.76, 17.69], [-12.55, 11.89, 17.69], [-10.46, 2.88, 17.68], [-8.37, 9.01, 17.68], [-12.55, 3.23, 17.69], [-12.55, 9.36, 17.69], [-10.37, 4.98, 17.84], [-8.45, 11.11, 17.84], [-9.41, 0.06, 19.5], [-9.41, 6.19, 19.5], [-11.5, 9.01, 19.5], [-7.32, 2.88, 19.5], [-9.41, 8.61, 19.5], [-9.41, 2.48, 19.5], [-11.33, 11.11, 19.5], [-7.5, 4.98, 19.5], [-11.69, 6.93, 19.5], [-7.14, 0.8, 19.5], [-8.45, 11.11, 21.16], [-10.37, 4.98, 21.16], [-6.28, 11.89, 21.31], [-6.28, 5.76, 21.31], [-6.28, 9.36, 21.31], [-6.28, 3.23, 21.31], [-8.37, 9.01, 21.31], [-10.46, 2.88, 21.31], [-8.28, 6.93, 21.47], [-10.55, 0.8, 21.47], [-7.37, 0.83, 22.97], [-11.39, 6.99, 22.89], [-9.41, 5.75, 23.03], [-9.4, 11.88, 23.07], [-7.31, 2.91, 23.23], [-11.47, 9.05, 23.16], [-9.37, 3.22, 23.02], [-9.34, 9.38, 23.2], [-7.19, 5.01, 23.29], [-11.58, 11.14, 23.29], [-12.44, 0.04, 25.03], [-12.49, 6.31, 24.83], [-8.17, 9.08, 25.03], [-10.41, 2.86, 24.85], [-12.44, 8.64, 25.02], [-12.52, 2.49, 24.85], [-8.17, 11.18, 24.88], [-10.74, 4.96, 24.71], [-8.56, 7.0, 24.86], [-10.24, 0.79, 24.86], [-11.39, 10.87, 26.52], [-7.29, 5.6, 27.02], [-9.42, 11.97, 26.59], [-9.43, 5.62, 26.37], [-10.96, 8.89, 26.85], [-7.09, 3.21, 26.85], [-8.77, 9.66, 27.0], [-8.69, 3.64, 25.68], [-11.24, 6.84, 26.73], [-7.79, 1.17, 27.16], [-5.74, 12.04, 37.87], [-7.82, 9.99, 38.01], [-7.82, 9.99, 35.08], [-5.74, 12.03, 35.05], [-5.73, 11.99, 32.18], [-7.84, 9.98, 32.19], [-8.01, 9.87, 29.13], [-5.52, 11.95, 29.27], [-5.74, 3.86, 37.87], [-7.82, 1.82, 38.01], [-7.82, 1.81, 35.08], [-5.74, 3.86, 35.05], [-5.78, 3.84, 32.2], [-7.81, 1.8, 32.21], [-7.75, 1.51, 29.3], [-5.7, 3.72, 29.16], [-5.74, 7.95, 37.87], [-7.82, 5.9, 38.01], [-7.82, 5.9, 35.08], [-5.74, 7.94, 35.05], [-5.76, 7.98, 32.24], [-7.81, 5.91, 32.13], [-7.66, 5.82, 29.17], [-5.84, 8.12, 29.38], [-1.55, 12.04, 37.87], [-3.64, 9.99, 38.01], [-3.64, 9.99, 35.08], [-1.55, 12.03, 35.05], [-1.54, 12.06, 32.22], [-3.61, 9.96, 32.26], [-3.45, 9.93, 29.46], [-1.6, 12.05, 29.25], [-1.55, 3.86, 37.87], [-3.64, 1.82, 38.01], [-3.64, 1.81, 35.08], [-1.55, 3.86, 35.05], [-1.49, 3.88, 32.19], [-3.64, 1.83, 32.24], [-3.6, 1.82, 29.5], [-1.63, 3.89, 29.33], [-1.55, 7.95, 37.87], [-3.64, 5.9, 38.01], [-3.64, 5.9, 35.08], [-1.55, 7.94, 35.05], [-1.51, 7.88, 32.19], [-3.69, 5.9, 32.21], [-3.78, 6.09, 29.36], [-1.47, 7.93, 29.31], [-9.92, 12.04, 37.87], [-12.01, 9.99, 38.01], [-12.01, 9.99, 35.08], [-9.92, 12.03, 35.05], [-9.89, 12.04, 32.25], [-12.03, 10.0, 32.25], [-12.1, 10.06, 29.53], [-9.92, 11.96, 29.46], [-9.92, 3.86, 37.87], [-12.01, 1.82, 38.01], [-12.01, 1.81, 35.08], [-9.92, 3.86, 35.05], [-9.93, 3.89, 32.08], [-12.0, 1.82, 32.21], [-11.9, 1.74, 29.24], [-9.87, 3.89, 29.05], [-9.92, 7.95, 37.87], [-12.01, 5.9, 38.01], [-12.01, 5.9, 35.08], [-9.92, 7.94, 35.05], [-9.93, 7.92, 32.2], [-11.99, 5.88, 32.18], [-12.16, 5.92, 28.61], [-10.06, 7.92, 29.33]], "largest_force_eV_per_A": 0.062}, "notes_on_the_results": {"warnings": ["The Fermi level has reached r²SCAN's own conduction band, whose carriers hold it back, so the barriers are less sure. The edges are read just behind the relaxed atoms.", "HoAs has few states at its Fermi level, which its faces, strain or doping can therefore move, and it's calculated without spin–orbit coupling. On this k-mesh its slab shows a gap of 0.50 eV, within which that level is unsure, and the standard errors allow half of it.", "The joined cell has rearranged, moving an atom of O in YInO₃ by 1.7 Å, and another search could end elsewhere."]}, "run_times": ["structure search with the learned potential PET-MAD and D3 (312 atoms): 1,234 s on 16 vCPUs (AMD EPYC).", "r²SCAN+rVV10 potentials and edges of a bulk crystal in our DFT code (30 atoms): 14 s on 16 vCPUs (Intel Xeon).", "HSE06 band edges of a bulk crystal in our DFT code (30 atoms): 16 s on 60 vCPUs (AMD EPYC).", "r²SCAN+rVV10 relaxation of a slab in our DFT code, 7 runs (72 to 312 atoms): 75 to 1,828 s each on 16 vCPUs (AMD EPYC, Intel Xeon).", "r²SCAN+rVV10 single point of a slab in our DFT code, 7 runs (72 to 312 atoms): 40 to 522 s each on 16 vCPUs (AMD EPYC)."]}